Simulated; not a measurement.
{"material": "amorphous As₁₈Si₅Se₆₃.₉Te₁₃.₁", "family": "chalcogenide glasses", "design": {"Ge": 0, "As": 18, "Sb": 0, "Si": 5, "Ga": 0, "chalcogens": {"Se": 83, "Te": 17}}, "nominal_atomic_percent": {"As": 18, "Si": 5, "Se": 63.91, "Te": 13.09}, "method": "One small cell of this glass, which a learned potential quenched from the melt. r²SCAN-D3 in the DFT code relaxed the atoms without spin, in a cell whose volume the potential had set, and HSE06 was run on the result. A gap lies between a cell's highest filled and lowest empty levels at Γ. The gap without tail states leaves about four orbitals per hundred atoms out of each band. The formation energy is from the elements' crystals, with no correction. The quench is many orders of magnitude faster than any real melt's, and the glass has no hydrogen or pores, so a deposited film may be denser or lighter. This composition may crystallise or unmix when it is really melted. In tests r²SCAN-D3 lowered the potential's resting cells by 20 to 75 meV/atom, so the potential's structures are approximate.", "check_against_measurements": "None of these values has been checked against measurements.", "atoms_in_the_cell": {"As": 14, "Se": 50, "Si": 4, "Te": 10}, "shows_crystalline_order": false, "formation_energy_ev_per_atom": -0.037, "r2scan_gap_ev": 0.952, "r2scan_gap_without_tail_states_ev": 1.536, "hse06_gap_ev": 1.41, "hse06_gap_without_tail_states_ev": 2.05, "relaxation": {"converged": true, "steps": 39, "energy_change_ev": -3.79, "largest_force_left_ev_per_angstrom": 0.045}, "structure_from_the_learned_potential": {"cubic_cell_side_angstrom": 13.515, "positions_angstrom": {"As": [[11.582, 0.614, 4.918], [1.196, 10.334, 10.645], [6.238, 3.552, 0.073], [5.837, 13.351, 5.754], [2.177, 0.661, 9.778], [4.747, 3.559, 9.468], [7.223, 6.528, 8.634], [8.731, 0.401, 0.209], [9.848, 10.45, 1.065], [0.358, 0.477, 12.977], [12.52, 5.555, 0.617], [5.914, 4.229, 6.0], [5.709, 12.573, 12.992], [0.234, 2.216, 2.629]], "Se": [[9.139, 7.561, 3.574], [4.072, 2.74, 7.159], [7.512, 1.078, 4.498], [7.51, 4.98, 12.063], [2.466, 1.931, 1.629], [5.435, 6.33, 6.99], [10.549, 6.924, 0.231], [13.295, 7.215, 11.0], [4.396, 5.097, 0.508], [5.464, 10.494, 0.754], [2.425, 3.848, 0.224], [2.554, 12.286, 11.252], [9.227, 9.684, 8.528], [12.492, 4.705, 8.215], [5.512, 11.872, 3.906], [0.641, 1.973, 11.108], [7.955, 12.225, 12.159], [3.156, 10.982, 7.126], [3.809, 8.719, 4.266], [2.836, 4.98, 9.91], [1.366, 7.731, 7.807], [4.059, 8.538, 9.58], [9.788, 12.67, 1.991], [8.794, 7.741, 7.23], [10.634, 11.96, 5.475], [3.996, 6.705, 11.077], [7.318, 4.243, 2.132], [13.028, 10.556, 12.426], [4.699, 4.616, 3.949], [9.474, 3.421, 1.699], [12.992, 0.898, 6.885], [5.826, 9.921, 10.379], [12.377, 2.0, 0.646], [8.483, 4.498, 8.29], [13.283, 11.033, 8.804], [8.775, 1.617, 6.425], [0.592, 7.145, 13.209], [6.538, 0.474, 1.261], [7.208, 11.767, 6.985], [13.45, 13.484, 3.466], [12.776, 6.307, 2.933], [11.757, 9.824, 2.424], [10.056, 12.861, 9.035], [0.375, 10.137, 5.141], [8.092, 9.429, 2.414], [4.261, 1.52, 10.661], [10.544, 3.66, 3.845], [12.08, 12.642, 11.993], [1.985, 3.852, 6.799], [9.651, 5.28, 5.161]], "Si": [[11.071, 7.663, 2.327], [1.113, 9.966, 7.303], [2.61, 10.55, 4.944], [9.162, 12.924, 6.941]], "Te": [[3.006, 10.092, 0.278], [12.504, 7.028, 7.112], [7.257, 8.358, 11.825], [2.253, 5.024, 4.56], [9.799, 8.766, 10.858], [8.419, 3.184, 10.499], [3.079, 12.534, 3.456], [2.41, 8.131, 2.189], [11.326, 1.589, 8.679], [11.876, 5.097, 10.671]]}}, "structure_relaxed_by_dft": {"cubic_cell_side_angstrom": 13.515, "positions_angstrom": {"As": [[11.733, 0.932, 5.411], [1.288, 10.313, 10.819], [5.821, 3.655, 0.353], [5.722, 13.17, 5.943], [2.152, 0.635, 9.821], [4.681, 3.598, 9.158], [7.129, 6.447, 8.841], [9.122, 0.223, 0.103], [9.92, 10.361, 1.119], [0.237, 0.429, 13.053], [12.73, 5.9, 0.034], [5.921, 4.327, 5.788], [5.851, 12.838, 13.069], [0.041, 2.414, 2.616]], "Se": [[9.277, 7.452, 3.626], [4.116, 2.78, 6.827], [7.233, 1.122, 4.841], [7.543, 4.404, 12.328], [2.301, 2.032, 1.71], [5.434, 6.242, 7.048], [10.494, 7.018, 0.037], [0.48, 7.401, 10.132], [4.006, 5.336, 0.563], [5.372, 10.734, 0.669], [2.47, 3.639, 13.48], [2.7, 12.306, 11.268], [9.324, 9.476, 8.415], [12.672, 4.308, 8.402], [5.302, 12.194, 3.815], [0.765, 1.99, 11.298], [7.974, 12.015, 12.316], [3.207, 10.836, 7.285], [3.661, 8.981, 4.162], [2.753, 4.924, 9.757], [1.224, 7.723, 7.854], [4.588, 8.377, 9.362], [9.883, 12.563, 2.062], [8.856, 7.397, 7.416], [10.585, 12.327, 5.505], [4.055, 6.513, 10.847], [7.168, 4.812, 2.023], [13.137, 10.507, 12.589], [4.587, 4.93, 3.886], [9.342, 3.918, 1.663], [13.145, 0.843, 7.37], [5.64, 9.36, 11.234], [12.302, 2.076, 0.583], [8.72, 4.582, 8.875], [13.369, 11.103, 9.052], [8.469, 1.664, 6.79], [0.801, 7.518, 13.053], [6.992, 0.87, 1.052], [7.283, 11.561, 6.923], [13.288, 0.214, 3.686], [12.716, 5.966, 2.553], [11.846, 9.618, 2.322], [9.91, 12.797, 9.18], [0.246, 10.274, 5.408], [8.166, 9.067, 2.297], [4.415, 1.471, 10.239], [9.89, 2.901, 3.672], [12.062, 12.55, 12.001], [2.013, 3.589, 6.009], [10.083, 4.698, 5.251]], "Si": [[11.062, 7.469, 2.193], [1.081, 9.978, 7.514], [2.471, 10.685, 5.107], [9.05, 12.971, 7.079]], "Te": [[2.771, 10.683, 0.517], [12.491, 5.133, 5.962], [7.732, 8.003, 11.83], [2.627, 5.953, 5.153], [10.103, 9.103, 10.8], [7.828, 2.741, 10.39], [2.838, 12.906, 3.972], [2.2, 8.446, 2.041], [11.213, 1.485, 8.928], [11.699, 6.263, 9.784]]}}, "run_times": ["a learned potential's quench at 0.5 K/ps in LAMMPS, 4 melts to a run, 4 runs (399 to 401 atoms): 4,193 to 4,306 s each on 4 vCPUs (Intel Xeon).", "a learned potential's quench of 6 small cells in LAMMPS (78 atoms): 222 s on 4 vCPUs (AMD EPYC).", "r²SCAN-D3 relaxation, 6 runs (77 to 80 atoms): 267 to 848 s each on 16 vCPUs (AMD EPYC, Intel Xeon).", "r²SCAN-D3 single point, 6 runs (77 to 80 atoms): 11 to 21 s each on 16 vCPUs (AMD EPYC, Intel Xeon).", "HSE06 single point, 6 runs (77 to 80 atoms): 30 to 79 s each on 16 vCPUs (AMD EPYC, Intel Xeon)."]}